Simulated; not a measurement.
{"formula": "PdZr2S4", "space_group": "Cm", "property": "orbital make-up of the electronic states", "method": {"name": "r²SCAN, with Löwdin's projections of the states", "program": "our DFT code", "known_error": "In our tests on 61 crystals, our DFT code and VASP agreed within 0.05 eV on a centre and 1 point on a share nine times in ten, but another choice of orbitals often changes a share by 10 to 60% of itself, and typically moves a centre by 0.1 eV, or by 0.3 for an early metal's d and 0.7 for a metal's p."}, "notes": ["Our DFT code projects the states on free atoms' orbitals, made orthogonal by Löwdin's method, and our own script averages over energy, so counts and shares are approximate.", "A shell's centre is the mean energy of the middle 80% of its filled states, over all its element's atoms, and its marks are the means around their 10% and 90% points. Its count includes its share of the bonds, so a formally empty shell has one too.", "Energies are from the valence-band top, and states are counted down to −12 eV, or −17 for Zr 4d and S 3p. A shell may have gaps between its marks, so its centre is a mean and needn't be a level. Weight in a distant band can pull a mark far out, and the centre too.", "The shares of the highest filled and the lowest empty state are means over any states that are degenerate with them. Those within 0.3 eV can differ, since a flatter band nearby can outweigh that state.", "The rest of the states lies in shells that aren't named, such as most elements' outer s, or in no orbital, as between the atoms. Most metals' empty p shells aren't projected on, so their neighbours' counts and shares take in part of that weight."], "values": {"filled_shells": {"Pd 4d": {"electrons_per_atom": 9.1, "centre_eV": -2.63, "lower_mark_eV": -5.1, "upper_mark_eV": -0.8}, "Zr 4d": {"electrons_per_atom": 2.7, "centre_eV": null, "lower_mark_eV": null, "upper_mark_eV": -1.3}, "S 3p": {"electrons_per_atom": 4.6, "centre_eV": -3.66, "lower_mark_eV": -5.6, "upper_mark_eV": -1.4}}, "shares_within_0.3_eV_of_the_valence_band_top_percent": {"S 3p": 44, "Pd 4d": 43, "Zr 4d": 10, "the rest": 4}, "shares_within_0.3_eV_of_the_conduction_band_bottom_percent": {"Zr 4d": 69, "S 3p": 16, "Pd 4d": 8, "the rest": 7}, "shares_of_the_highest_filled_state_percent": {"S 3p": 48, "Pd 4d": 41, "Zr 4d": 7, "the rest": 4}, "shares_of_the_lowest_empty_state_percent": {"Zr 4d": 70, "S 3p": 16, "Pd 4d": 8, "the rest": 6}}, "structure": {"cell": {"a": 13.867, "b": 3.749, "c": 6.446, "beta": 117.38}, "sites": [["Pd", "2a", 0, 0, 0], ["Zr", "2a", 0.1886, 0, 0.5173], ["Zr", "2a", 0.6691, 0, 0.0126], ["S", "2a", 0.0626, 0, 0.7158], ["S", "2a", 0.2952, 0, 0.2902], ["S", "2a", 0.5651, 0, 0.2605], ["S", "2a", 0.7988, 0, 0.8093]], "relaxed_in": "r²SCAN", "starting_structure": "a guess, made by putting other elements into another crystal's structure, and relaxing or resizing it with learned potentials"}, "ground_state": {"method": "r²SCAN", "program": "our DFT code", "energy_above_hull_meV_per_atom": 15, "magnetic_order": "none"}, "notes_on_the_results": {"notes": ["Part of Zr 4d lies far down, among the s bands, which pull its lower mark down to −10.2 eV, and can pull its centre too, which comes out at −3.96 eV, so neither is given as a value.", "The remaining notes are on the crystal's structure and ground state.", "At its size, the gap in r²SCAN is typically 20 to 40% too narrow, by our tests, and can be under half the real one."]}, "run_times": {"this_property": ["Our DFT code, r²SCAN single point with density of states (7 atoms, 320 k-points, 2,560-point k-mesh for the density of states): 43 s on 16 vCPUs (AMD EPYC)."]}}